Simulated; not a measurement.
{"property": "energy of a planar fault", "host": "InN", "host_structure": "wurtzite", "fault": "inversion domain boundary of the type IDB* on (1 0 -1 0)", "condition": "2×10²⁰ free holes per cm³", "series": ["The inversion domain boundary of the type IDB* on (1 0 -1 0) in wurtzite InN, by free carriers"], "definition": "The energy is the excess over the perfect crystal, for each unit of the fault's area. The two elements change places across the boundary, and one side is shifted by c/2, so that as built no like atoms bond. The carriers have a uniform background of opposite charge in place of dopants, in the neutral crystal's lattice. The smearing weakens their binding, and a deep level can draw only on the carriers of this short cell.", "method": "r²SCAN, with plane waves and PAW, in a periodic cell of 80 atoms with no vacuum, and two boundaries in its 62 Å. Its structure was searched for in the unstrained neutral crystal. The learned potential PET-MAD relaxed 4 shaken starts, and 4 in cells doubled in the plane. r²SCAN relaxed the ideal structure, the potential's lowest and a shake of the best, with the atoms and the cell's third vector free. No atom was added or removed. The best was then shaken and relaxed again with the free carriers, so a quite different form that this favours would be missed. The plane waves faded out smoothly about a cutoff of 510 eV, with Gaussian smearing of 0.1 eV, and energies are taken to zero width. It was relaxed on 14×9×1 k-points, and its energy is on 29×18×2. The DFT code's search for lower electronic states ran on each final structure, on the coarser mesh, and included magnetic ones. HSE06 and LDA repeated it as single points on r²SCAN's structures, at 480 and 480 eV. The structures were scaled by 0.988 for LDA, which brings the pure host to that functional's own volume. HSE06 took the coarser mesh, and its energies add r²SCAN's change from that to the finer one. There is no spin–orbit coupling, and no vibration or temperature. Neighbours are listed out to 2.64 Å, or to 1.22 times the nearest one's distance if that is more.", "known_errors": "Boundaries of this sort haven't been checked against measurements. Cells half as long again moved 14 faults' energies by 1.2 mJ/m² (0.5%) on average, and at most by 9 (2.5%). A search with about three times the starts changed none of 19 boundaries drawn at random. The effect of strain or of carriers hasn't been checked against measurements.", "doubts": ["Some of these results are doubtful; see the notes after them."], "fault_energy_mJ_per_m2": {"r2SCAN": 209, "HSE06": 194, "PBEsol": null, "LDA": 227}, "agreement": "The methods agree on the sign. They span 33, or 16% of their mean size.", "at_the_fault_r2SCAN": {"energy_for_each_cell_of_the_plane_meV": 264.2, "area_of_that_cell_ang2": 20.3, "on_the_coarser_mesh_mJ_per_m2": 209, "expansion_along_the_normal_ang": 0.059, "nearest_inequivalent_atoms": [{"element": "In", "height_ang": -5.15, "neighbours_ang": "3 N at 2.161, 1 N at 2.171", "bader_charge_e": 1.56}, {"element": "N", "height_ang": -5.15, "neighbours_ang": "3 In at 2.160, 1 In at 2.171", "bader_charge_e": -1.55}, {"element": "In", "height_ang": -4.13, "neighbours_ang": "2 N at 2.159, 2 N at 2.167", "bader_charge_e": 1.56}, {"element": "N", "height_ang": -4.13, "neighbours_ang": "2 In at 2.160, 2 In at 2.167", "bader_charge_e": -1.55}, {"element": "N", "height_ang": -2.08, "neighbours_ang": "2 In at 2.146, 2 In at 2.166", "bader_charge_e": -1.55}, {"element": "In", "height_ang": -2.07, "neighbours_ang": "2 N at 2.141, 2 N at 2.167", "bader_charge_e": 1.57}, {"element": "In", "height_ang": -1.08, "neighbours_ang": "2 N at 2.146, 1 N at 2.161, 1 N at 2.207", "bader_charge_e": 1.55}, {"element": "N", "height_ang": -1.08, "neighbours_ang": "2 In at 2.141, 1 In at 2.161, 1 In at 2.207", "bader_charge_e": -1.56}]}, "perfect_crystal_r2SCAN": {"space_group": "P6_3mc (186)", "unstrained_cell_to_which_the_indices_refer": {"a_ang": 3.548, "b_ang": 3.548, "c_ang": 5.722, "alpha": 90.0, "beta": 90.0, "gamma": 120.0}, "bulk_modulus_at_fixed_shape_and_sites_GPa": 140, "unstrained_gap_eV": 0.08, "atoms": [{"element": "In", "neighbours_ang": "3 N at 2.161, 1 N at 2.171", "bader_charge_e": 1.56}, {"element": "N", "neighbours_ang": "3 In at 2.161, 1 In at 2.171", "bader_charge_e": -1.55}]}, "structure_r2SCAN": {"space_group": "Pbam (55)", "cell_ang": [[3.548, 0.0, 0.0], [0.0, 5.722, 0.0], [0.0, 0.0, 61.564]], "atoms_ang": ["In 0.001 0.013 0.968", "N 0.001 3.564 0.968", "In 1.774 2.874 1.992", "N 1.774 0.703 1.992", "In 1.774 0.013 4.040", "N 1.774 3.564 4.040", "In 0.001 2.873 5.064", "N 0.001 0.703 5.064", "In 0.001 0.013 7.113", "N 0.001 3.564 7.112", "In 1.774 2.873 8.135", "N 1.774 0.702 8.137", "In 1.774 0.013 10.187", "N 1.774 3.564 10.184", "In 0.001 2.869 11.201", "N 0.001 0.701 11.209", "In 0.001 0.013 13.265", "N 0.001 3.570 13.251", "In 1.774 2.895 14.252", "N 1.774 0.688 14.257", "N 1.774 2.872 16.413", "In 1.774 0.665 16.418", "N 0.001 -0.011 17.418", "In 0.001 3.546 17.404", "N 0.001 2.859 19.460", "In 0.001 0.691 19.469", "N 1.774 -0.004 20.485", "In 1.774 3.547 20.483", "N 1.774 2.857 22.532", "In 1.774 0.687 22.534", "N 0.001 -0.004 23.557", "In 0.001 3.547 23.557", "N 0.001 2.857 25.605", "In 0.001 0.686 25.605", "N 1.774 -0.004 26.629", "In 1.774 3.547 26.629", "N 1.774 2.857 28.677", "In 1.774 0.686 28.677", "N 0.001 -0.004 29.701", "In 0.001 3.547 29.702", "N 0.001 2.857 31.750", "In 0.001 0.686 31.750", "N 1.774 -0.004 32.774", "In 1.774 3.547 32.774", "N 1.774 2.857 34.822", "In 1.774 0.686 34.822", "N 0.001 -0.004 35.846", "In 0.001 3.547 35.846", "N 0.001 2.857 37.894", "In 0.001 0.686 37.895", "N 1.774 -0.004 38.919", "In 1.774 3.548 38.917", "N 1.774 2.857 40.966", "In 1.774 0.686 40.969", "N 0.001 -0.002 41.991", "In 0.001 3.552 41.983", "N 0.001 2.850 44.033", "In 0.001 0.685 44.047", "N 1.774 0.011 45.038", "In 1.774 3.526 45.033", "In 1.774 0.034 47.200", "N 1.774 3.549 47.195", "In 0.001 2.874 48.186", "N 0.001 0.709 48.200", "In 0.001 0.008 50.250", "N 0.001 3.562 50.242", "In 1.774 2.874 51.265", "N 1.774 0.703 51.267", "In 1.774 0.012 53.316", "N 1.774 3.563 53.314", "In 0.001 2.874 54.339", "N 0.001 0.703 54.339", "In 0.001 0.012 56.387", "N 0.001 3.564 56.387", "In 1.774 2.874 57.411", "N 1.774 0.703 57.411", "In 1.774 0.013 59.459", "N 1.774 3.564 59.459", "In 0.001 2.874 60.483", "N 0.001 0.703 60.483"]}, "notes_on_the_results": {"doubts": ["In HSE06 the DFT code warned of excitonic_instability. That is a numerical caution on a cell with little or no gap, and not a finding.", "PBEsol gave no result, as its run crashed, or ran out of time or memory."]}, "run_times": ["r²SCAN relaxation of the perfect crystal, in the DFT code (4 atoms): 14 s on 8 vCPUs (AMD EPYC).", "a search of a boundary's structures on the learned potential PET-MAD (80 atoms): 66 s on 16 vCPUs (AMD EPYC).", "r²SCAN relaxation of a fault, with single points of it and of the perfect crystal, in the DFT code, in which at least one calculation stopped for want of memory (80 atoms): 1,197 s on 16 vCPUs (AMD EPYC).", "r²SCAN relaxation of a fault under its strain or carriers, with single points of it and of the perfect crystal, in the DFT code, in which at least one calculation stopped for want of memory (80 atoms): 1,961 s on 32 vCPUs (AMD EPYC).", "HSE06 single points on r²SCAN's structures, in the DFT code (80 atoms): 2,749 s on 32 vCPUs (Intel Xeon).", "PBEsol search for the perfect crystal's volume, in the DFT code (4 atoms): 5 s on 8 vCPUs (AMD EPYC).", "PBEsol single points on r²SCAN's structures, in the DFT code (80 atoms): 558 s on 32 vCPUs (Intel Xeon).", "LDA search for the perfect crystal's volume, in the DFT code (4 atoms): 6 s on 8 vCPUs (AMD EPYC).", "LDA single points on r²SCAN's structures, in the DFT code, 2 runs (80 atoms): 278 to 431 s each on 32 vCPUs (AMD EPYC)."]}